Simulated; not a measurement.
{"property": "local vibrational modes of a defect", "host": "wurtzite GaN", "formula": "GaN", "defect": "Ge on a site of Ga paired with P on a site of N", "symbol": "Ge_Ga–P_N", "charge": "+1", "space_group_of_the_host": "P6_3mc", "series": ["Local modes of P on a site of N paired with another defect, in wurtzite GaN", "Local modes of Ge_Ga–P_N in wurtzite GaN, by charge", "Local modes of Ge_Ga–P_N(+1) across hosts"], "method": "Every value is calculated by DFT, and not measured, in the plane-wave PAW program VASP 6.6.1, and is in the meta-GGA r²SCAN unless it's under another method's name. The cell has 72 sites, on the lattice of r²SCAN in our DFT code, with one mean-value k-point, a cutoff of 500 eV and the PAW files Ga_d_GW, Ge_d, N_GW_new and P_GW. Its charge has a uniform background, and its forces no correction for that. Each run began with a rough one in PBEsol, from neutral atoms, whose mismatch in charge can set off a BRMIX warning there. The form and spin that it starts from were the lowest at this charge in HSE06, in a search of many sites, shapes and spins in our DFT code, on an earlier build, in which this charge is stable for some Fermi levels. That leaves out states whose carrier spreads into the host's bands. Such a search misses a lower form in about 4% of cases. r²SCAN relaxed that start, and moved the light atom (P#1) by ±0.02 Å along three axes. The other force constants began as the perfect supercell's in r²SCAN, with guessed springs for new bonds. Those that a local mode needs were then calculated, by further moves along it, until at least 95% of it lay along calculated moves. That analysis is by our own code. To compare methods, the screened hybrid HSE06 and the GGAs PBEsol and RPBE were each set to relax the defect in that cell, and to move it there along the highest of those modes, up to three (only the highest of a degenerate set), allowing for a small change in their shape. All keep that one lattice. Each method's own would change its values. There is no dispersion term, spin–orbit coupling, temperature or zero-point expansion of the lattice.", "lab_check": "For modes of heavier atoms, r²SCAN passed a check against 45 measured lines in semiconductors, with none in an oxide. It found no mode for one. Its harmonic values of the rest were 2.0% off on average and 9% at worst, and its changes between defects in one host were 8% off, with the right sign in 269 of the 270 that were over 3%. HSE06 was about 2% off, and PBEsol and RPBE 3 to 4% too low. Over both H and heavier atoms, 45 isotope shifts were 4.6% off. Most of the measured lines were read in abstracts, reviews and tables, and no mode in a gap of the host's bands was among them.", "known_error": "In 95 defects in oxides, nitrides and other crystals with wide gaps, a cell of about twice this size changed local modes by 0.5% on average and 2.6% at most, but for one that relaxed otherwise. A 2×2×2 k-mesh changed those of about 120 defects by 0.2% on average and 3% at most. Harder PAW files at 950 eV changed 115 defects' modes by 0.5% on average and 7% at most. Moving every atom changed three defects' by at most 0.2%. A mode near a band's edge can count as local in one cell and not in another, and one can be missed if it's weakly localised, above all in a gap, or if it lies mostly on a displaced neighbour. Under 1,000 cm⁻¹ HSE06's values, which come from its forces, are now and then rough. ", "definitions": "A local mode here lies outside the perfect crystal's phonon bands (over 1% above their top, or in a gap and 2.5% clear of them), and has at least 30% of its kinetic energy on the light atoms and their neighbours. The defect's other atoms may have modes of their own, which are given apart, and only where they were calculated and lie over 2% above the bands. The point group is that of the atoms within about 3 Å of the defect, to 0.05 Å. Modes that it makes degenerate are given as one, at their mean, since the cell's shape and its k-points can split them, and can lower the point group too. Wavenumbers are harmonic unless they're called anharmonic, and are for each element's commonest isotope. Whether a mode shows in infrared absorption or Raman scattering isn't calculated. A light atom's force constants and own wavenumbers are with every other atom held, along its three principal axes, and aren't lines of a spectrum. Its quartiles are those of the wavenumbers among which its kinetic energy along that axis is shared once all atoms move. Inside the host's bands these are rough, since they rest mostly on the perfect crystal's force constants, and are no sharp lines. A small v is a vacancy.", "structure_in_r²SCAN": {"shape": "One Ge lies on a 4-fold site of Ga, with 3 N at 1.87 to 1.88 Å and 1 P at 2.17 Å. One P lies on a 4-fold site of N, with 1 Ge at 2.17 Å and 3 Ga at 2.22 Å. Those two atoms are 2.17 Å apart.", "point_group": "Cs", "atoms_Å": {"P#1": "0.000 0.000 0.000", "Ge#2": "-1.774 -1.018 0.734", "Ga#3": "1.793 -1.057 0.762", "Ga#4": "-0.020 2.082 0.761", "Ga#5": "-0.013 -0.013 -2.223"}, "largest_force_left_eV/Å": 0.002}, "electrons_in_r²SCAN": {"net_spin_μB": 0, "least_gap_within_one_spin_at_the_k_point_eV": 3.53, "energies_of_other_net_spins_above_it_unrelaxed_eV": {"2 μB": 3.5}}, "top_of_the_host's_phonon_bands_in_r²SCAN": "742 cm⁻¹, from the force constants of a perfect cell of 156 sites. Those lack the long-range field of the longest longitudinal optical waves, which may lie higher, or in a gap. Without that field a gap among the optical bands can also close, and a mode in it then isn't listed.", "local_modes": [{"r²SCAN_wavenumber_cm⁻¹": 500, "degeneracy": 1, "lies": "in the gap between the host's phonon bands, from 342 to 538 cm⁻¹", "motion": "It mainly stretches Ge#2–P#1.", "shares_of_its_kinetic_energy": {"P#1": 0.72, "Ge#2": 0.2}, "moves_for_a_longest_of_1": {"P#1": "0.80 0.46 -0.39", "Ge#2": "-0.28 -0.16 0.12", "Ga#3": "-0.07 0.01 -0.01", "Ga#4": "-0.02 -0.07 0.00", "Ga#5": "-0.02 -0.01 0.09"}, "changes_of_bonds_with_those_moves": {"P#1–Ge#2": 1.34, "P#1–Ga#4": -0.35, "P#1–Ga#3": -0.36, "P#1–Ga#5": -0.47}, "direction_of_P#1's_move": "67° from the c axis", "by_method_cm⁻¹": {"r²SCAN": 500, "HSE06": 503, "PBEsol": 486, "RPBE": 495}, "methods'_range_as_%_of_their_mean": 3.6}, {"r²SCAN_wavenumber_cm⁻¹": 470, "degeneracy": 1, "lies": "in the gap between the host's phonon bands, from 342 to 538 cm⁻¹", "shares_of_its_kinetic_energy": {"P#1": 0.75, "Ga#5": 0.12, "Ga#4": 0.05, "Ga#3": 0.03}, "moves_for_a_longest_of_1": {"P#1": "0.29 0.27 0.92", "Ga#3": "-0.10 0.05 -0.07", "Ga#4": "0.00 -0.15 -0.09", "Ga#5": "-0.02 -0.01 -0.27"}, "changes_of_bonds_with_those_moves": {"P#1–Ga#4": -0.74, "P#1–Ga#3": -0.55, "P#1–Ga#5": 1.19}, "direction_of_P#1's_move": "24° from the c axis", "by_method_cm⁻¹": {"r²SCAN": 470, "HSE06": 468, "PBEsol": 457, "RPBE": 464}, "methods'_range_as_%_of_their_mean": 2.8}, {"r²SCAN_wavenumber_cm⁻¹": 466, "degeneracy": 1, "lies": "in the gap between the host's phonon bands, from 342 to 538 cm⁻¹", "shares_of_its_kinetic_energy": {"P#1": 0.75, "Ga#3": 0.12, "Ga#4": 0.1}, "moves_for_a_longest_of_1": {"P#1": "-0.53 0.85 -0.09", "Ga#3": "0.20 -0.14 0.09", "Ga#4": "0.02 -0.23 -0.08"}, "changes_of_bonds_with_those_moves": {"P#1–Ga#4": -1.01, "P#1–Ga#3": 1.12, "P#1–Ga#5": -0.11}, "direction_of_P#1's_move": "85° from the c axis", "by_method_cm⁻¹": {"r²SCAN": 466, "HSE06": 466, "PBEsol": 453, "RPBE": 461}, "methods'_range_as_%_of_their_mean": 2.8}], "light_atoms_in_r²SCAN": [{"atom": "P#1", "neighbours_Å": {"Ge#2": 2.173, "Ga#4": 2.217, "Ga#3": 2.217, "Ga#5": 2.224}, "principal_axes": [{"axis": "-0.75 -0.44 0.50", "force_constant_eV/Å²": 23.8, "own_wavenumber_cm⁻¹": 457, "quartiles_cm⁻¹": [500, 500, 500]}, {"axis": "0.40 0.31 0.86", "force_constant_eV/Å²": 21.7, "own_wavenumber_cm⁻¹": 437, "quartiles_cm⁻¹": [470, 470, 470]}, {"axis": "-0.53 0.85 -0.06", "force_constant_eV/Å²": 20.9, "own_wavenumber_cm⁻¹": 429, "quartiles_cm⁻¹": [470, 470, 470]}]}], "bonds_by_method_Å": {"P#1–Ge#2": {"r²SCAN": 2.173, "HSE06": 2.175, "PBEsol": 2.18, "RPBE": 2.176}}, "host_crystal": {"primitive_cell_Å": ["3.1839 0.0000 0.0000", "-1.5920 2.7574 0.0000", "0.0000 0.0000 5.1846"], "supercell_matrices": {"72 sites": [[-2, 1, 1], [2, -1, 1], [3, 3, 1]]}}, "run_times": ["r²SCAN relaxation, force constants and local modes, in VASP, in the small cell (72 atoms): 2,408 s on 16 vCPUs (AMD EPYC).", "HSE06 relaxation and displacements, in VASP, in the small cell (72 atoms): 2,126 s on 32 vCPUs (AMD EPYC).", "PBEsol relaxation and displacements, in VASP, in the small cell (72 atoms): 683 s on 16 vCPUs (AMD EPYC).", "RPBE relaxation and displacements, in VASP, in the small cell (72 atoms): 272 s on 16 vCPUs (AMD EPYC).", "r²SCAN single point at another spin, in VASP, in the small cell (72 atoms): 172 s on 16 vCPUs (AMD EPYC)."]}